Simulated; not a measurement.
{"formula": "LiSr2OsN4", "space_group": "P2_1/m", "property": "orbital make-up of the electronic states", "method": {"name": "r²SCAN, with Löwdin's projections of the states", "program": "our DFT code", "known_error": "In our tests on 61 crystals, our DFT code and VASP agreed within 0.05 eV on a centre and 1 point on a share nine times in ten, but another choice of orbitals often changes a share by 10 to 60% of itself, and typically moves a centre by 0.1 eV, or by 0.3 for an early metal's d and 0.7 for a metal's p."}, "notes": ["Our DFT code projects the states on free atoms' orbitals, made orthogonal by Löwdin's method, and our own script averages over energy, so counts and shares are approximate.", "A shell's centre is the mean energy of the middle 80% of its filled states, over all its element's atoms, and its marks are the means around their 10% and 90% points. Its count includes its share of the bonds, so a formally empty shell has one too.", "What a shell has below the lowest energy that is counted, as in the 2s bands of N, O and F, is left out, so its count can be short.", "Energies are from the valence-band top, and states are counted down to −12 eV. A shell may have gaps between its marks, so its centre is a mean and needn't be a level. Weight in a distant band can pull a mark far out, and the centre too.", "The shares of the highest filled and the lowest empty state are means over any states that are degenerate with them. Those within 0.3 eV can differ, since a flatter band nearby can outweigh that state.", "The rest of the states lies in shells that aren't named, such as most elements' outer s, or in no orbital, as between the atoms. Most metals' empty p shells aren't projected on, so their neighbours' counts and shares take in part of that weight.", "The empty d shell of Sr is projected on for the shares, and not for the counts.", "The d shell of Sr is wide enough to take in part of the neighbours' states, so its weight in the filled states can be too high.", "These states are calculated without spin–orbit coupling, which would split Os 5d.", "The remaining notes are on the crystal's structure and ground state.", "r²SCAN can choose the wrong magnetic order, or give one to a crystal that really has none."], "caution": "The crystal's structure or ground state is in some doubt; see the notes after the results.", "structure": {"cell": {"a": 6.162, "b": 5.824, "c": 6.895, "beta": 106.73}, "sites": [["Li", "2e", 0.1893, 0.25, 0.3117], ["Sr", "2e", 0.7229, 0.25, 0.4303], ["Sr", "2e", 0.7661, 0.25, 0.9414], ["Os", "2e", 0.2258, 0.25, 0.8019], ["N", "2e", 0.3842, 0.25, 0.067], ["N", "2e", 0.3957, 0.25, 0.6237], ["N", "4f", 0.0305, 0.0063, 0.7499]], "relaxed_in": "r²SCAN", "starting_structure": "a guess, made by putting other elements into another crystal's structure, and relaxing or resizing it with learned potentials"}, "values": {"filled_shells": {"Os 5d": {"electrons_per_atom": 5.2, "centre_eV": -6.69, "lower_mark_eV": -7.2, "upper_mark_eV": -4.0}, "N 2p": {"electrons_per_atom": 4.3, "centre_eV": -4.31, "lower_mark_eV": -6.8, "upper_mark_eV": -2.6}}, "shares_within_0.3_eV_of_the_valence_band_top_percent": {"N 2p": 43, "Os 5d": 37, "Sr 4d": 11, "the rest": 8}, "shares_within_0.3_eV_of_the_conduction_band_bottom_percent": {"N 2p": 45, "Os 5d": 37, "Sr 4d": 11, "the rest": 7}, "shares_of_the_highest_filled_state_percent": {"N 2p": 43, "Os 5d": 38, "Sr 4d": 11, "the rest": 8}, "shares_of_the_lowest_empty_state_percent": {"N 2p": 44, "Os 5d": 37, "Sr 4d": 10, "the rest": 9}}, "ground_state": {"method": "r²SCAN", "program": "our DFT code", "energy_above_hull_meV_per_atom": 0, "magnetic_order": "antiferromagnetic"}, "notes_on_the_results": {"notes": ["The remaining notes are on the crystal's structure and ground state.", "In r²SCAN, a gap as narrow as this crystal's is often half the real one, or less."]}, "run_times": {"this_property": ["Our DFT code, r²SCAN single point with density of states, 2 runs (32 atoms, 75 k-points, 450-point k-mesh for the density of states, spin-polarised): 72 s each on 16 vCPUs (AMD EPYC).", "Of these, the runs added for the analysis of the shells (methods run: r²SCAN) used 19 vCPU-minutes.", "Of these, the runs added for the analysis of the band edges (methods run: r²SCAN) used 19 vCPU-minutes.", "A calculation may also rest on runs that weren't added for it."]}}